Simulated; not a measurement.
{"subject": "Segregation of Ge to the Σ9 (221)[1-10] symmetric tilt boundary of Mo (bcc)", "series": ["Guests at the Σ9 (221)[1-10] symmetric tilt boundary of Mo (bcc), in which the guest changes", "Ge at the grain boundaries of Mo (bcc), in which the boundary changes", "Ge at the Σ9 (221)[1-10] symmetric tilt boundary of bcc metals, in which the host changes"], "method": "Plane-wave PAW r²SCAN, at a cutoff of 450 eV, with no spin–orbit coupling, zero-point energy or entropy. The periodic cell has 144 sites and one guest for every 0.89 nm² of the boundary, 9.5 Å from its images. Its size is fixed, and its second boundary, whose atoms are held, is 12.9 Å away. The learned potential PET-MAD proposed forms at the boundary from 30 starts. r²SCAN relaxed 7 of those forms, mostly the likeliest to be lowest. The perfect crystal, in a cell of 128 sites, was searched likewise. The starts had the guest both on sites and in holes, and an atom that it replaces goes to the perfect crystal. A guest beside a vacancy wasn't tried, and a large one may lie lower there. Relaxations ran to 0.015 eV/Å, looser than the program's default, on 4 k-points with a Gaussian smearing of 0.25 eV. Each energy is a single point on 26 k-points, at a smearing of 0.15 eV, with a search for lower electronic states, extrapolated to no smearing. In those the program solves a few k-points and interpolates to the rest, which isn't its default, and the search's trials take a coarser mesh. The other cells' meshes are about as dense. The other methods are such single points on r²SCAN's lowest structures, scaled to their own volume of Mo: PBEsol (300 eV, lengths × 0.9932) and RPBE (300 eV, lengths × 1.008). Neighbours are an element's atoms up to 1.25 times as far as its nearest. A segregation energy is a form's energy less that of the guest's lowest form in the perfect crystal, so a negative one means that the boundary binds it. Whether the guest would dissolve or precipitate isn't tested.", "known_errors": "In our tests on 14 cases in metals, twice the area moved the lowest segregation energy by 0.04 eV on average (6% of the mean size, and at most 0.20 eV), and the change in the work of separation by 0.05 eV on average (5% of the mean size, and at most 0.39 eV). Harder searches on other potentials found a form over 0.05 eV lower, in the bulk or at the boundary, in none of 40 random cases, and on the faces in 1 of 40.", "lab_check": "This sort missed its lab check, of segregation energies in metals. Differences between guests' enthalpies in one metal were off by 0.43 eV, or 139% of their measured size. The median of three of our higher-energy boundaries stood for a polycrystal. Ours is the lowest site's energy at 0 K, while a measurement is made hot, and averages over many sites.", "clean_boundary": {"method": "r²SCAN", "crystal": "bcc", "sigma": 9, "disorientation_deg": 38.94, "energy_J_m2": 2.258, "excess_volume_A": 0.25, "work_of_separation_J_m2": 4.32, "roomiest_hole_radius_A": 2.11, "roomiest_hole_radius_in_the_bulk_A": 1.76, "repeat_in_coincidence_cells": 1, "found_by": "A search of 2,427 trials on interatomic potentials, ranked by the learned PET-MAD, varied the grains' slide, the boundary's number of atoms and its repeat, at the crystal's composition. r²SCAN relaxed the lowest candidates, and this is the lowest of those that ended soundly, or the simplest that ties with it. Another form lies within 3% of its energy."}, "in_the_perfect_crystal": [{"form": "in place of Mo", "r²SCAN": {"site_without_the_guest": {"neighbours": "14 Mo at a mean 2.91 Å", "Voronoi_volume_A3": 15.6}, "guest_to_neighbours_A": {"Mo": [2.75, 2.75, 2.75, 2.75, 2.76, 2.76, 2.76, 2.76, 3.12, 3.12, 3.12, 3.12, 3.12, 3.12]}, "guest_Voronoi_volume_A3": 15.9, "largest_move_of_the_host_A": 0.03, "guest_Bader_charge_e": -0.57}}], "at_the_boundary": [{"form": "in place of Mo, 0.5 Å from the plane (the tightest site)", "such_places_per_nm2": 3.36, "r²SCAN": {"site_without_the_guest": {"neighbours": "10 Mo at a mean 2.74 Å", "Voronoi_volume_A3": 14.9}, "guest_to_neighbours_A": {"Mo": [2.44, 2.49, 2.56, 2.69, 2.74, 2.74, 2.85, 2.85, 2.86, 2.87]}, "guest_Voronoi_volume_A3": 14.7, "largest_move_of_the_host_A": 0.06, "guest_Bader_charge_e": -0.72, "segregation_energy_eV": -1.28}}, {"form": "interstitial, 0.7 Å from the plane", "such_places_per_nm2": 3.36, "r²SCAN": {"nearest_site_of_the_clean_cell_A": 1.77, "guest_to_neighbours_A": {"Mo": [2.37, 2.44, 2.5, 2.71, 2.71, 2.74, 2.79, 2.79, 2.82, 2.82]}, "guest_Voronoi_volume_A3": 14.0, "largest_move_of_the_host_A": 0.6, "guest_Bader_charge_e": -0.69, "segregation_energy_eV": -0.87}}, {"form": "in place of Mo, 0.8 Å from the plane", "such_places_per_nm2": 3.36, "r²SCAN": {"site_without_the_guest": {"neighbours": "11 Mo at a mean 2.83 Å", "Voronoi_volume_A3": 16.2}, "guest_to_neighbours_A": {"Mo": [2.56, 2.56, 2.67, 2.8, 2.8, 2.8, 2.86, 2.95, 2.95, 3.06, 3.06]}, "guest_Voronoi_volume_A3": 16.3, "largest_move_of_the_host_A": 0.11, "guest_Bader_charge_e": -0.73, "segregation_energy_eV": -0.86}}, {"form": "in place of Mo, 1.8 Å from the plane", "such_places_per_nm2": 3.36, "r²SCAN": {"site_without_the_guest": {"neighbours": "7 Mo at a mean 2.68 Å", "Voronoi_volume_A3": 16.2}, "guest_off_that_site_A": 0.34, "guest_to_neighbours_A": {"Mo": [2.43, 2.51, 2.55, 2.7, 2.7, 2.85, 2.85, 2.85, 2.85]}, "guest_Voronoi_volume_A3": 15.4, "largest_move_of_the_host_A": 0.29, "guest_Bader_charge_e": -0.64, "segregation_energy_eV": -0.72}}, {"form": "in place of Mo, 1.8 Å from the plane", "such_places_per_nm2": 3.36, "r²SCAN": {"site_without_the_guest": {"neighbours": "11 Mo at a mean 2.80 Å", "Voronoi_volume_A3": 15.4}, "guest_to_neighbours_A": {"Mo": [2.52, 2.59, 2.61, 2.67, 2.79, 2.79, 2.79, 2.79, 2.91, 2.91, 3.02]}, "guest_Voronoi_volume_A3": 15.1, "largest_move_of_the_host_A": 0.19, "guest_Bader_charge_e": -0.67, "segregation_energy_eV": -0.56}}, {"form": "in place of Mo, 2.7 Å from the plane", "such_places_per_nm2": 3.36, "r²SCAN": {"site_without_the_guest": {"neighbours": "13 Mo at a mean 2.90 Å", "Voronoi_volume_A3": 16.6}, "guest_to_neighbours_A": {"Mo": [2.72, 2.74, 2.74, 2.77, 2.78, 2.78, 2.83, 2.89, 2.89, 2.96, 3.19, 3.2, 3.2]}, "guest_Voronoi_volume_A3": 16.7, "largest_move_of_the_host_A": 0.11, "guest_Bader_charge_e": -0.52, "segregation_energy_eV": -0.36}}, {"form": "in place of Mo, 1.0 Å from the plane (the roomiest site)", "such_places_per_nm2": 3.36, "r²SCAN": {"site_without_the_guest": {"neighbours": "13 Mo at a mean 3.01 Å", "Voronoi_volume_A3": 18.6}, "guest_to_neighbours_A": {"Mo": [2.75, 2.75, 2.77, 2.77, 2.87, 2.88, 3.05, 3.08, 3.08, 3.14, 3.24, 3.25]}, "guest_Voronoi_volume_A3": 18.8, "largest_move_of_the_host_A": 0.1, "guest_Bader_charge_e": -0.45, "segregation_energy_eV": -0.29}}], "lowest_form": {"segregation_energy_eV": {"r²SCAN": -1.28, "PBEsol": -1.08, "RPBE": -1.1}, "agreement": "The methods agree on the sign. In r²SCAN, PBEsol and RPBE the boundary binds the guest. They span 0.20 eV, or 16% of the largest."}, "cohesion": {"method": "The cell is parted at the weakest cut that was found for the clean boundary (others may be as weak) by 13 Å of vacuum, with a dipole correction, and relaxed. The change in the work of separation is the guest's energy on the faces less that in its lowest form at the boundary (Rice and Wang's measure), so a positive one strengthens it and a negative one embrittles it. This is ideal brittle parting, with no plasticity, and it matters only as far as the guest gathers there. r²SCAN relaxed 3 of the potential's forms on the faces. Some places that would also draw an added Mo atom out of the perfect crystal aren't counted for an added guest.", "lab_check": "This sort passed its lab check, of the sign of a guest's effect on cohesion in metals. Most of those measurements are loose, and the size of the change is unchecked.", "with_the_guest_in_its_lowest_form_on_or_just_under_either_face": {"form": "in place of Mo, in the outermost plane of a face", "r²SCAN": {"site_without_the_guest": {"neighbours": "6 Mo at a mean 2.73 Å"}, "guest_to_neighbours_A": {"Mo": [2.61, 2.73, 2.75, 2.75, 2.97, 2.97, 3.0]}, "largest_move_of_the_host_A": 0.11, "guest_Bader_charge_e": -0.57, "change_in_work_function_eV": 0.18, "segregation_energy_eV": -2.12}, "change_in_work_of_separation_eV_per_guest": {"r²SCAN": -0.84, "PBEsol": -0.97, "RPBE": -0.91}, "at_this_coverage": {"r²SCAN": {"J_m2": -0.15, "percent_of_the_clean_work": -3.5}}, "agreement": "The methods agree on the sign. In r²SCAN, PBEsol and RPBE it lowers the work of separation of the boundary. They span 0.13 eV, or 13% of the largest."}, "with_the_guest_left_where_that_cut_finds_it": "the same form"}, "structure": {"about": "The lowest form at the boundary, relaxed in r²SCAN, in Å, from the guest outwards. The boundary is normal to z.", "cell": [[6.684, 6.684, 0.0], [-6.684, 6.684, 0.0], [0.0, 0.0, 25.712]], "atoms": "Ge 0.00 0.00 0.00; Mo 0.00 0.72 -2.33; Mo 0.00 0.90 2.32; Mo 0.00 -2.21 1.29; Mo 0.00 -2.36 -1.29; Mo -2.23 1.60 0.05; Mo 2.23 1.60 0.05; Mo -2.20 -0.88 -1.59; Mo 2.20 -0.88 -1.59; Mo -2.19 -0.67 1.72; Mo 2.19 -0.67 1.72; Mo 0.00 3.08 0.46; Mo 0.00 -1.56 -3.78; Mo 0.00 -1.38 3.86; Mo 2.22 2.15 -2.72; Mo -2.22 2.15 -2.72; Mo 2.23 2.34 2.74; Mo -2.23 2.34 2.74; Mo 2.27 -3.59 0.43; Mo -2.27 -3.59 0.43; Mo -4.45 0.07 0.01; Mo 4.45 0.07 0.01; Mo -2.22 -0.09 -4.29; Mo 2.22 -0.09 -4.29; Mo 0.00 3.64 -3.20; Mo 2.22 0.11 4.35; Mo -2.22 0.11 4.35; Mo 2.23 -2.86 3.29; Mo -2.24 -2.86 3.29; Mo -2.22 -3.05 -3.21; Mo 2.23 -3.05 -3.21; Mo 0.00 1.41 -4.84; Mo -2.25 4.32 -1.29; Mo 2.25 4.32 -1.29; Mo 0.00 3.82 3.29; Mo -4.46 0.73 -2.31; Mo 4.46 0.73 -2.31; Mo 0.00 -5.09 0.03; Mo 4.46 0.90 2.33; Mo -4.46 0.90 2.33; Mo 4.47 -2.18 1.28; Mo -4.47 -2.18 1.28; Mo 0.00 1.61 4.88; Mo 0.00 -4.35 2.74; Mo 0.00 -4.54 -2.72; Mo 0.00 5.79 -1.61; Mo 4.44 -1.38 3.84; Mo -4.45 -1.57 -3.77; Mo -4.44 -1.38 3.84; Mo 4.45 -1.57 -3.77; Mo 0.00 6.01 1.76; Mo 0.00 -0.83 -6.39; Mo -2.22 2.88 -5.35; Mo 2.23 2.88 -5.35; Mo 0.00 -3.59 5.40; Mo 0.00 -0.62 6.46; Mo 0.00 -3.81 -5.35; Mo 2.23 3.09 5.40; Mo -2.23 3.09 5.40; Mo 2.23 -2.11 5.92; Mo -2.23 -2.11 5.93; Mo -2.23 -2.31 -5.87; Mo 2.23 -2.31 -5.87; Mo -4.45 1.40 -4.83; Mo 4.46 1.40 -4.83; Mo 4.46 1.61 4.87; Mo -4.46 1.61 4.87; Mo -2.23 0.66 -6.92; Mo 2.23 0.66 -6.92; Mo 0.00 4.38 -5.86; Mo -2.23 0.87 6.98; Mo 2.23 0.87 6.98; Mo 0.00 4.58 5.92; Mo 0.00 2.14 -7.45; Mo -4.45 -0.83 -6.39; Mo 4.45 -0.83 -6.39; Mo 0.00 6.58 -4.29; Mo 0.00 2.36 7.50; Mo 4.45 -0.61 6.46; Mo -4.45 -0.61 6.46; Mo 0.00 -6.58 4.36; Mo 0.00 -2.84 8.02; Mo 0.00 -3.06 -7.98; Mo -2.23 -1.57 -8.49; Mo 2.23 -1.57 -8.49; Mo -4.45 2.14 -7.45; Mo 2.23 -4.32 7.50; Mo -2.23 -4.32 7.50; Mo 4.46 2.14 -7.45; Mo 2.23 -1.34 8.57; Mo -2.23 -1.34 8.57; Mo 0.00 -0.06 -9.00; Mo -2.23 3.63 -7.97; Mo 2.23 3.63 -7.97; Mo 0.00 0.14 9.07; Mo 0.00 -5.81 6.98; Mo -2.23 3.84 8.02; Mo 2.23 3.84 8.02; Mo 0.00 -6.02 -6.92; Mo 0.00 5.12 -8.49; Mo -2.23 1.40 -9.56; Mo 2.23 1.40 -9.56; Mo 2.23 1.62 9.65; Mo -2.23 1.62 9.65; Mo -4.46 -0.07 -9.00; Mo 4.46 -0.07 -9.00; Mo 0.00 5.34 8.56; Mo 4.46 0.14 9.08; Mo -4.46 0.14 9.08; Mo 0.00 2.88 -10.12; Mo 0.00 3.10 10.12; Mo 0.00 -2.15 10.54; Mo 0.00 -2.35 -10.53; Mo 0.00 -5.07 9.64; Mo 0.00 -5.28 -9.56; Mo 2.23 -3.58 10.12; Mo -2.23 -3.58 10.13; Mo -2.23 -3.80 -10.12; Mo 2.23 -3.80 -10.12; Mo 2.23 -0.79 -11.09; Mo -2.23 -0.79 -11.09; Mo -2.23 -0.53 11.25; Mo 2.23 -0.53 11.25; Mo 0.00 0.94 11.55; Mo -2.23 4.33 -10.53; Mo 2.23 4.33 -10.53; Mo 0.00 0.72 -11.59; Mo -4.46 -2.15 10.54; Mo 4.46 -2.15 10.54; Mo -4.46 0.94 11.55; Mo 4.46 0.94 11.55; Mo -4.46 0.72 -11.59; Mo 4.46 0.72 -11.59; Mo 0.00 5.89 -11.09; Mo -2.23 2.13 -12.40; Mo 2.23 2.13 -12.40; Mo 0.00 6.15 11.25; Mo 0.00 -1.53 -12.84; Mo 0.00 -4.56 -12.40; Mo 0.00 3.64 -12.82; Mo -2.23 -3.04 -12.82; Mo 2.23 -3.04 -12.82; Mo -4.46 -1.53 -12.84; Mo 4.46 -1.53 -12.84"}, "run_times": ["relaxations with the learned potential PET-MAD, which propose the guest's sites, 3 runs (128 to 144 atoms): 70 to 168 s each on 16 vCPUs (AMD EPYC, Intel Xeon).", "r²SCAN relaxation, 14 runs (128 to 145 atoms): 168 to 1,503 s each on 8 vCPUs (AMD EPYC, Intel Xeon).", "r²SCAN single point, with a search for lower electronic states, in the DFT code, 10 runs (128 to 145 atoms): 340 to 3,196 s each on 16 vCPUs (AMD EPYC, Intel Xeon).", "PBEsol stresses of the perfect crystal, for its lattice, in the DFT code (1 atoms): 5 s on 16 vCPUs (AMD EPYC).", "PBEsol single point, with a search for lower electronic states, in the DFT code, 3 runs (128 to 144 atoms): 28 to 38 s each on one H100.", "PBEsol single point, with a search for lower electronic states, in the DFT code (128 atoms): 144 s on 16 vCPUs (AMD EPYC).", "RPBE stresses of the perfect crystal, for its lattice, in the DFT code (1 atoms): 4 s on 16 vCPUs (AMD EPYC).", "RPBE single point, with a search for lower electronic states, in the DFT code, 2 runs (128 atoms): 100 to 253 s each on 16 vCPUs (AMD EPYC).", "PBEsol single point, with a search for lower electronic states, in the DFT code, 2 runs (144 atoms): 23 to 28 s each on one H200.", "RPBE single point, with a search for lower electronic states, in the DFT code, 2 runs (144 atoms): 30 to 35 s each on one H100.", "RPBE single point, with a search for lower electronic states, in the DFT code, 2 runs (144 atoms): 20 to 29 s each on one H200.", "r²SCAN relaxation, in which at least one calculation stopped for want of memory: 480 s on 8 vCPUs (AMD EPYC).", "r²SCAN relaxation (144 atoms): 19 s on one H200.", "r²SCAN relaxation, 4 runs (144 atoms): 17 to 27 s each on one H100.", "r²SCAN single point, with a search for lower electronic states, in the DFT code (144 atoms): 61 s on one H200.", "r²SCAN single point, with a search for lower electronic states, in the DFT code (144 atoms): 78 s on one H100."]}